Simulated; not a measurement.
{"formula": "Y2InSi", "space_group": "P2_1/m", "property": "plasma frequency and Fermi velocity", "method": {"name": "r²SCAN", "program": "The DFT code and BoltzTraP2 26.3.1", "known_error": "In our tests on 28 metals, its plasma frequencies missed the measured ones by 13% in the median and were mostly too high, most of all in the magnets Fe and FeSn, at 1.7 and 2.6 times the measured."}, "notes": ["BoltzTraP2 interpolated the bands from 2124 irreducible k-points. The sums over the Fermi surface are at 300 K, without spin–orbit coupling. The plasma frequency is Drude's, unscreened. All electrons are taken to have one mean free path λ, which isn't calculated. Correlations that make electrons heavier are left out."], "structure": {"cell": {"a": 5.982, "b": 4.07, "c": 8.634, "beta": 107.54}, "sites": [["Y", "2e", 0.1899, 0.25, 0.4185], ["Y", "2e", 0.7253, 0.25, 0.9398], ["In", "2e", 0.6248, 0.25, 0.2905], ["Si", "2e", 0.1278, 0.25, 0.7936]], "relaxed_in": "r²SCAN", "starting_structure": "a guess, made by putting other elements into a known structure and scaling its cell"}, "values": {"plasma_frequency_eV": 3.2, "rms_fermi_velocity_1e5_m_per_s": 3.86, "resistivity_times_mean_free_path_1e-16_ohm_m2": 19.6, "lowest_plasma_frequency_eV": 1.82, "highest_plasma_frequency_eV": 4.59, "resistivity_times_mean_free_path_along_best_axis_1e-16_ohm_m2": 9.63, "resistivity_times_mean_free_path_along_worst_axis_1e-16_ohm_m2": 59.7}, "ground_state": {"method": "r²SCAN", "program": "dft", "energy_above_hull_meV_per_atom": 41, "magnetic_order": "none"}, "notes_on_the_results": {"notes": ["The plasma frequency is 4.59 eV along b, 2.51 at 13° from a and 1.82 at 13° from the normal to the ab plane, with a root mean square of 3.20. On their own k-mesh, these sums have 0.66 states per eV and atom at the Fermi level.", "The resistivity times λ is 9.63 × 10⁻¹⁶ Ω m² along b, 31.1 at 11° from a and 59.7 at 11° from the normal to the ab plane, with a harmonic mean of 19.6."]}, "run_times": {"this_property": ["r²SCAN single point with band energies, 7 runs (8 atoms, 240 k-points): from 9 s (bands at 320 k-points) to 34 s (bands at 2,124 k-points) on 16 vCPUs (AMD EPYC), summing to 1.7 min.", "BoltzTraP2, band interpolation and Boltzmann transport, 4 runs (8 atoms, 5 bands): from 2 s (112 irreducible k-points) to 19 s (2,124 irreducible k-points) on 4 vCPUs (AMD EPYC), summing to 29 s.", "Together these used 29 vCPU-minutes."]}}